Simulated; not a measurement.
{"material": "Im-3m Ta(110) on P6₃mc BeO(11-20)", "family": "metals on semiconductors and insulators", "design": {"substrate": "BeO", "film": "Ta", "fit": 1}, "method": "One abrupt interface between two stoichiometric slabs in vacuum, at 0 K, with the film strained to the substrate. Indices are on the axes of each space group's standard setting. Each crystal was relaxed beforehand in r²SCAN+rVV10 in VASP. The learned potential PET-MAD ranked its faces and endings, and with D3 chose the arrangement, and but for magnetic metals and some other magnets set the film's thinning and inner displacements and each slab's far face, which DFT holds as they are. r²SCAN+rVV10 in our DFT code (PAW, 480 eV, dipole correction) relaxed up to 6 Å on each side of the interface, and the same atoms of each slab alone, for up to three pairs of endings. The values are those of the pair with the highest work of separation less the cost of its two cuts, which is the potential's less what the bare slabs gain in DFT. Band edges are those of the unstrained bulk crystals in HSE06, plus any spin–orbit shift from r²SCAN in VASP, lined up by the atoms' potentials in each slab's middle, and followed to the interface along any field there.", "check_against_measurements": {"summary": "The barriers were compared with published measurements on 249 pairs, whatever face was measured and with a pair's two barriers related by its measured gap, and were 0.45 eV off for electrons and 0.53 for holes (root mean square), with the largest misses on wide gaps. Their differences between two substrates under one metal beat predicting none, though for electrons only narrowly without the gaps of over 5 eV, but those between two metals on one substrate didn't: they were 0.44 eV off against 0.38, though 70% of those measured at 0.2 eV or more had the right sign. The works were compared with those of 62 pairs, mostly from liquid drops on ceramics or glass and then raised by 28% (the median by which the solid metals' calculated surface energies exceed their liquids' measured surface tensions), and were 0.76 J/m² too high on average, most of all on nitrides, SiC and diamond, and their differences were worse than predicting none (1.04 against 0.54 J/m²). The dipole is unchecked. Where two metals' barriers were calculated to differ by 0.65 eV or more, the measured difference was typically a third of that, so a ranking of metals is the calculation's, and may not hold in real contacts. The 25 electron barriers that were calculated at 0.6 eV or less, with 1.5 eV or more for holes, were 0.5 eV too low on average. About a fifth of the library was added after this comparison: most of its magnets, ordered alloys and semimetals, every crystal of over 24 atoms, and those with Pr, Nd or a noble gas. Eleven electron barriers with those metals, seven of them Cr's, were then 0.77 eV off, or 0.43 without Cr on BN, which was 2.2 eV too low. Three more were stopped unfinished.", "properties": {"electron barrier": {"bar": "missed, with an error in a change of substrate of 0.63 eV, against a bar of 0.40 and 1.31 for predicting no change", "least_change_taken_as_resolved": "0.65 eV"}, "hole barrier": {"bar": "missed, with an error in a change of substrate of 0.80 eV, against a bar of 0.40 and 1.71 for predicting no change", "least_change_taken_as_resolved": "0.8 eV"}}, "failed": {"a barrier's change between two metals on one substrate": "an error of 0.44 eV, against a bar of 0.40 and 0.38 for predicting no change", "work of separation": "an error in a change of 1.04 J/m², against a bar of 0.45 and 0.54 for predicting no change"}}, "known_limit": "Against measurements of liquid metals on crystals with a gap, this method's works of separation did worse than predicting no change. They are those of ideal, clean faces, and can be many times the measured ones, above all on diamond, SiC and nitrides.", "warnings": ["Nothing tests how far the two crystals would react in time, or whether this interface could be grown. Other faces, endings or oxygen contents can give very different values."], "substrate": {"formula": "BeO", "space_group": "P6_3mc", "lattice_lengths_A": [2.689, 2.689, 4.366], "face": "(11-20)", "cells_in_the_ending": 1, "outer_planes_before_relaxing": "Be₂O₂, Be₂O₂ at 1.3 Å, Be₂O₂ at 2.7 Å", "on_the_relaxed_bare_face": "each element's outermost atom lies at a depth of 0.0 Å for O and 0.2 Å for Be", "hse06_gap_eV": 9.59, "r2scan_rvv10_gap_without_spin_orbit_coupling_eV": 8.51, "spin_orbit_coupling_included": false, "bare_ionisation_energy_eV": 8.54, "bare_electron_affinity_eV": -1.06}, "film": {"formula": "Ta", "space_group": "Im-3m", "lattice_lengths_A": [3.294, 3.294, 3.294], "face": "(110)", "cells_in_the_ending": 1, "outer_planes_before_relaxing": "Ta, Ta at 2.3 Å", "note": "The lattice lengths are the unstrained crystal's, and the bare levels the strained film's.", "bare_work_function_eV": 4.97}, "fit": "8 cells of Ta(110) on 3 of BeO(11-20), with [1-10] along [1-100], in 61.0 Å² and 184 atoms; the film is strained by +0.0% and −0.6% in the plane and +0.4% along its normal", "values": {"electron_barrier_eV": 4.53, "hole_barrier_eV": 5.06, "work_of_separation_J_per_m2": 1.34, "shortest_distance_across_A": 2.21, "interface_dipole_eV": 1.49}, "standard_errors": {}, "definitions": {"electron_barrier_eV": "The substrate's conduction edge less the Fermi level.", "hole_barrier_eV": "The Fermi level less the substrate's valence edge.", "work_of_separation_J_per_m2": "The energy to part the interface into two relaxed slabs, with the film still strained.", "shortest_distance_across_A": "The shortest distance between an atom of the substrate and one of the film.", "interface_dipole_eV": "How far joining raises the film's levels against the substrate's, from where a common vacuum level puts them."}, "search": ["the learned potential PET-MAD, with D3's dispersion, relaxed 32 placings, and has a work of separation of 1.74 J/m² for this one", "BeO ends, before relaxing and in one cell of its face, in Be₂O₂, Be₂O₂ at 1.3 Å, Be₂O₂ at 2.7 Å"], "other_endings": [], "bonding": "shortest distance across 2.21 Å (Ta–O, the film's atom first); contacts within 1.17 times their covalent radii and 0.7 Å of both atoms' shortest: Ta–O 16.4 per nm² at 2.21–2.58 Å, Ta–Be 23.0 per nm² at 2.45–2.94 Å", "structure": {"cell_A": [[0.0, 4.657, 0.0], [-13.099, 0.0, 0.0], [0.0, 0.0, 40.32]], "symbols": "Be Be O O Be Be O O Be Be O O Be Be O O Be Be O O Be Be O O Be Be O O Be Be O O Be Be O O Be Be O O Be Be O O Be Be O O Be Be O O Be Be O O Be Be O O Be Be O O Be Be O O Be Be O O Be Be O O Be Be O O Be Be O O Be Be O O Be Be O O Be Be O O Be Be O O Be Be O O Be Be O O Be Be O O Be Be O O Be Be O O Be Be O O Be Be O O Be Be O O Be Be O O Be Be O O Be Be O O Ta Ta Ta Ta Ta Ta Ta Ta Ta Ta Ta Ta Ta Ta Ta Ta Ta Ta Ta Ta Ta Ta Ta Ta Ta Ta Ta Ta Ta Ta Ta Ta Ta Ta Ta Ta Ta Ta Ta Ta", "substrate_atoms": 144, "positions_from_the_learned_potential_A": [[-4.47, 0.61, 7.35], [-6.66, 4.05, 7.35], [-5.98, 0.76, 7.16], [-8.16, 3.9, 7.16], [-4.36, 3.09, 8.43], [-6.55, 1.57, 8.43], [-6.01, 3.11, 8.46], [-8.19, 1.55, 8.46], [-4.37, 0.77, 9.83], [-6.55, 3.89, 9.83], [-6.02, 0.78, 9.82], [-8.2, 3.88, 9.82], [-4.37, 3.1, 11.16], [-6.55, 1.55, 11.16], [-6.02, 3.1, 11.16], [-8.2, 1.55, 11.16], [-4.37, 0.78, 12.5], [-6.55, 3.88, 12.5], [-6.02, 0.78, 12.5], [-8.2, 3.88, 12.5], [-4.37, 3.1, 13.84], [-6.55, 1.55, 13.84], [-6.02, 3.1, 13.84], [-8.2, 1.55, 13.84], [-4.37, 0.78, 15.19], [-6.55, 3.88, 15.19], [-6.02, 0.78, 15.19], [-8.2, 3.88, 15.19], [-4.37, 3.1, 16.53], [-6.55, 1.55, 16.53], [-6.02, 3.1, 16.53], [-8.2, 1.55, 16.53], [-4.37, 0.76, 17.85], [-6.55, 3.86, 17.84], [-6.01, 0.75, 17.88], [-8.2, 3.88, 17.88], [-4.38, 3.07, 19.19], [-6.55, 1.5, 19.18], [-6.01, 3.04, 19.19], [-8.2, 1.54, 19.24], [-4.36, 0.71, 20.56], [-6.54, 3.78, 20.51], [-6.0, 0.65, 20.54], [-8.17, 3.87, 20.54], [-4.42, 2.98, 21.83], [-6.61, 1.39, 21.8], [-6.01, 2.85, 21.76], [-8.22, 1.49, 21.91], [-0.11, 0.61, 7.35], [-2.29, 4.05, 7.35], [-1.61, 0.76, 7.16], [-3.79, 3.9, 7.16], [-13.1, 3.09, 8.43], [-2.18, 1.57, 8.43], [-1.65, 3.11, 8.46], [-3.83, 1.55, 8.46], [-0.0, 0.77, 9.83], [-2.19, 3.89, 9.83], [-1.65, 0.78, 9.82], [-3.83, 3.88, 9.82], [-0.0, 3.1, 11.16], [-2.18, 1.55, 11.16], [-1.65, 3.1, 11.16], [-3.83, 1.55, 11.16], [-0.0, 0.78, 12.5], [-2.18, 3.88, 12.5], [-1.65, 0.78, 12.5], [-3.83, 3.88, 12.5], [-0.0, 3.1, 13.84], [-2.18, 1.55, 13.84], [-1.65, 3.1, 13.84], [-3.83, 1.55, 13.84], [-0.0, 0.78, 15.19], [-2.18, 3.88, 15.19], [-1.65, 0.78, 15.19], [-3.83, 3.88, 15.19], [-0.0, 3.1, 16.53], [-2.18, 1.55, 16.53], [-1.65, 3.1, 16.53], [-3.83, 1.55, 16.53], [-0.0, 0.8, 17.85], [-2.19, 3.88, 17.85], [-1.65, 0.78, 17.88], [-3.83, 3.87, 17.89], [-0.0, 3.15, 19.18], [-2.19, 1.57, 19.18], [-1.65, 3.12, 19.23], [-3.83, 1.53, 19.24], [-13.09, 0.87, 20.51], [-2.22, 3.9, 20.55], [-1.62, 0.78, 20.54], [-3.84, 3.84, 20.58], [-0.06, 3.27, 21.8], [-2.12, 1.58, 21.78], [-1.68, 3.16, 21.9], [-3.74, 1.51, 21.92], [-8.84, 0.61, 7.35], [-11.02, 4.05, 7.35], [-10.34, 0.76, 7.16], [-12.53, 3.9, 7.16], [-8.73, 3.09, 8.43], [-10.91, 1.57, 8.43], [-10.38, 3.11, 8.46], [-12.56, 1.55, 8.46], [-8.74, 0.77, 9.83], [-10.92, 3.89, 9.83], [-10.38, 0.78, 9.82], [-12.57, 3.88, 9.82], [-8.73, 3.1, 11.16], [-10.92, 1.55, 11.16], [-10.38, 3.1, 11.16], [-12.57, 1.55, 11.16], [-8.73, 0.78, 12.5], [-10.92, 3.88, 12.5], [-10.38, 0.78, 12.5], [-12.57, 3.88, 12.5], [-8.73, 3.1, 13.84], [-10.92, 1.55, 13.84], [-10.38, 3.1, 13.84], [-12.57, 1.55, 13.84], [-8.73, 0.78, 15.19], [-10.92, 3.88, 15.19], [-10.38, 0.78, 15.19], [-12.57, 3.88, 15.19], [-8.73, 3.1, 16.53], [-10.92, 1.55, 16.53], [-10.38, 3.1, 16.53], [-12.57, 1.55, 16.53], [-8.73, 0.77, 17.85], [-10.92, 3.9, 17.85], [-10.38, 0.79, 17.89], [-12.56, 3.91, 17.88], [-8.74, 3.09, 19.18], [-10.93, 1.59, 19.19], [-10.38, 3.13, 19.24], [-12.56, 1.61, 19.19], [-8.77, 0.75, 20.55], [-10.91, 3.94, 20.56], [-10.39, 0.82, 20.58], [-12.55, 4.01, 20.55], [-8.66, 3.07, 21.78], [-10.98, 1.68, 21.84], [-10.28, 3.15, 21.92], [-12.56, 1.81, 21.77], [-11.05, 4.65, 33.16], [-12.69, 4.65, 30.94], [-11.05, 4.65, 28.57], [-12.68, 4.56, 26.23], [-11.06, 4.39, 23.92], [-12.69, 2.32, 33.16], [-1.23, 2.33, 30.94], [-12.69, 2.32, 28.57], [-1.23, 2.28, 26.23], [-12.66, 1.98, 23.92], [-1.23, 4.65, 33.16], [-2.86, 4.65, 30.94], [-1.22, 4.65, 28.57], [-2.87, 0.03, 26.2], [-1.21, 4.46, 23.97], [-2.87, 2.32, 33.16], [-4.5, 2.33, 30.94], [-2.86, 2.32, 28.57], [-4.5, 2.41, 26.24], [-2.9, 2.39, 23.93], [-4.5, 4.65, 33.16], [-6.14, 4.65, 30.94], [-4.5, 4.65, 28.57], [-6.13, 0.09, 26.23], [-4.51, 0.27, 23.91], [-6.14, 2.32, 33.16], [-7.77, 2.33, 30.94], [-6.14, 2.32, 28.57], [-7.78, 2.37, 26.23], [-6.12, 2.68, 23.91], [-7.78, 4.65, 33.16], [-9.41, 4.65, 30.94], [-7.77, 4.65, 28.57], [-9.42, 4.63, 26.2], [-7.76, 0.21, 23.97], [-9.42, 2.32, 33.16], [-11.05, 2.33, 30.94], [-9.41, 2.32, 28.57], [-11.04, 2.24, 26.24], [-9.46, 2.27, 23.93]], "relaxed_positions_A": [[-4.47, 0.61, 7.35], [-6.66, 4.05, 7.35], [-5.98, 0.76, 7.16], [-8.16, 3.9, 7.16], [-4.36, 3.09, 8.43], [-6.55, 1.57, 8.43], [-6.01, 3.11, 8.46], [-8.19, 1.55, 8.46], [-4.37, 0.77, 9.83], [-6.55, 3.89, 9.83], [-6.02, 0.78, 9.82], [-8.2, 3.88, 9.82], [-4.37, 3.1, 11.16], [-6.55, 1.55, 11.16], [-6.02, 3.1, 11.16], [-8.2, 1.55, 11.16], [-4.37, 0.78, 12.5], [-6.55, 3.88, 12.5], [-6.02, 0.78, 12.5], [-8.2, 3.88, 12.5], [-4.37, 3.1, 13.84], [-6.55, 1.55, 13.84], [-6.02, 3.1, 13.84], [-8.2, 1.55, 13.84], [-4.37, 0.78, 15.19], [-6.55, 3.88, 15.19], [-6.02, 0.78, 15.19], [-8.2, 3.88, 15.19], [-4.37, 3.1, 16.53], [-6.55, 1.55, 16.53], [-6.02, 3.1, 16.53], [-8.2, 1.55, 16.53], [-4.37, 0.77, 17.88], [-6.55, 3.86, 17.87], [-6.01, 0.76, 17.87], [-8.2, 3.87, 17.87], [-4.37, 3.08, 19.22], [-6.55, 1.51, 19.21], [-6.01, 3.06, 19.19], [-8.2, 1.53, 19.23], [-4.35, 0.74, 20.6], [-6.54, 3.8, 20.55], [-6.0, 0.68, 20.54], [-8.18, 3.87, 20.55], [-4.42, 3.0, 21.88], [-6.6, 1.42, 21.82], [-6.01, 2.9, 21.79], [-8.21, 1.49, 21.9], [-0.11, 0.61, 7.35], [-2.29, 4.05, 7.35], [-1.61, 0.76, 7.16], [-3.79, 3.9, 7.16], [-13.1, 3.09, 8.43], [-2.18, 1.57, 8.43], [-1.65, 3.11, 8.46], [-3.83, 1.55, 8.46], [-0.0, 0.77, 9.83], [-2.19, 3.89, 9.83], [-1.65, 0.78, 9.82], [-3.83, 3.88, 9.82], [-0.0, 3.1, 11.16], [-2.18, 1.55, 11.16], [-1.65, 3.1, 11.16], [-3.83, 1.55, 11.16], [-0.0, 0.78, 12.5], [-2.18, 3.88, 12.5], [-1.65, 0.78, 12.5], [-3.83, 3.88, 12.5], [-0.0, 3.1, 13.84], [-2.18, 1.55, 13.84], [-1.65, 3.1, 13.84], [-3.83, 1.55, 13.84], [-0.0, 0.78, 15.19], [-2.18, 3.88, 15.19], [-1.65, 0.78, 15.19], [-3.83, 3.88, 15.19], [-0.0, 3.1, 16.53], [-2.18, 1.55, 16.53], [-1.65, 3.1, 16.53], [-3.83, 1.55, 16.53], [0.0, 0.79, 17.87], [-2.18, 3.89, 17.88], [-1.65, 0.78, 17.87], [-3.83, 3.87, 17.88], [0.0, 3.15, 19.21], [-2.18, 1.57, 19.21], [-1.65, 3.12, 19.23], [-3.83, 1.53, 19.23], [-13.09, 0.85, 20.55], [-2.21, 3.91, 20.59], [-1.63, 0.79, 20.55], [-3.84, 3.86, 20.58], [-0.05, 3.24, 21.82], [-2.11, 1.57, 21.83], [-1.66, 3.17, 21.9], [-3.75, 1.53, 21.92], [-8.84, 0.61, 7.35], [-11.02, 4.05, 7.35], [-10.34, 0.76, 7.16], [-12.53, 3.9, 7.16], [-8.73, 3.09, 8.43], [-10.91, 1.57, 8.43], [-10.38, 3.11, 8.46], [-12.56, 1.55, 8.46], [-8.74, 0.77, 9.83], [-10.92, 3.89, 9.83], [-10.38, 0.78, 9.82], [-12.57, 3.88, 9.82], [-8.73, 3.1, 11.16], [-10.92, 1.55, 11.16], [-10.38, 3.1, 11.16], [-12.57, 1.55, 11.16], [-8.73, 0.78, 12.5], [-10.92, 3.88, 12.5], [-10.38, 0.78, 12.5], [-12.57, 3.88, 12.5], [-8.73, 3.1, 13.84], [-10.92, 1.55, 13.84], [-10.38, 3.1, 13.84], [-12.57, 1.55, 13.84], [-8.73, 0.78, 15.19], [-10.92, 3.88, 15.19], [-10.38, 0.78, 15.19], [-12.57, 3.88, 15.19], [-8.73, 3.1, 16.53], [-10.92, 1.55, 16.53], [-10.38, 3.1, 16.53], [-12.57, 1.55, 16.53], [-8.73, 0.77, 17.88], [-10.92, 3.89, 17.88], [-10.38, 0.78, 17.88], [-12.56, 3.9, 17.87], [-8.73, 3.09, 19.21], [-10.92, 1.57, 19.22], [-10.38, 3.12, 19.23], [-12.56, 1.6, 19.19], [-8.76, 0.75, 20.59], [-10.9, 3.92, 20.6], [-10.39, 0.8, 20.58], [-12.55, 3.98, 20.54], [-8.66, 3.08, 21.83], [-10.97, 1.66, 21.88], [-10.3, 3.12, 21.92], [-12.56, 1.75, 21.79], [-11.1, 4.66, 33.2], [-12.73, 4.66, 30.98], [-11.09, 4.66, 28.61], [-12.73, 4.58, 26.32], [-11.13, 4.39, 23.98], [-12.73, 2.33, 33.2], [-1.27, 2.33, 30.98], [-12.73, 2.33, 28.61], [-1.28, 2.28, 26.31], [-12.72, 1.96, 23.99], [-1.27, 4.66, 33.2], [-2.91, 4.66, 30.98], [-1.27, 4.66, 28.61], [-2.91, 0.02, 26.27], [-1.24, 4.45, 24.0], [-2.91, 2.33, 33.2], [-4.54, 2.33, 30.98], [-2.91, 2.33, 28.61], [-4.54, 2.4, 26.31], [-2.94, 2.38, 23.99], [-4.55, 4.66, 33.2], [-6.18, 4.66, 30.98], [-4.54, 4.66, 28.61], [-6.18, 0.08, 26.32], [-4.58, 0.27, 23.98], [-6.18, 2.33, 33.2], [-7.82, 2.33, 30.98], [-6.18, 2.33, 28.61], [-7.83, 2.37, 26.31], [-6.17, 2.7, 23.99], [-7.82, 4.66, 33.2], [-9.46, 4.66, 30.98], [-7.82, 4.66, 28.61], [-9.46, 4.64, 26.27], [-7.79, 0.21, 24.0], [-9.46, 2.33, 33.2], [-11.09, 2.33, 30.98], [-9.45, 2.33, 28.61], [-11.09, 2.25, 26.31], [-9.49, 2.28, 23.99]], "largest_force_eV_per_A": 0.051}, "run_times": ["structure search with the learned potential PET-MAD and D3 (184 atoms): 570 s on 16 vCPUs (AMD EPYC).", "r²SCAN+rVV10 potentials and edges of a bulk crystal in our DFT code (4 atoms): 3 s on 16 vCPUs (AMD EPYC).", "HSE06 band edges of a bulk crystal in our DFT code (4 atoms): 4 s on 16 vCPUs (AMD EPYC).", "r²SCAN+rVV10 relaxation of a slab in our DFT code, 3 runs (40 to 184 atoms): 50 to 588 s each on 16 vCPUs (AMD EPYC).", "r²SCAN+rVV10 single point of a slab in our DFT code, 3 runs (40 to 184 atoms): 55 to 479 s each on 16 vCPUs (AMD EPYC)."]}